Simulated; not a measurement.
{"property": "nucleation of a metal on a surface: a small cluster, flat against heaped", "metal": "Sb", "atoms": 4, "substrate": "bare AlN(10-10)", "series": ["Sb clusters on bare AlN(10-10), by the number of atoms", "Clusters of 4 atoms on bare AlN(10-10), by the metal", "Clusters of 4 Sb atoms, by the substrate"], "slab": "The slab was cut from the bulk crystal, with 4 bilayers and a bare, relaxed back. The lowest 2 are held. Its cell has 96 atoms.", "method": "Plane-wave PAW DFT, with a dipole correction, a 2×2 k-mesh and 0.03 eV of Gaussian smearing, from which the energies are extrapolated to none. r²SCAN+rVV10 (cutoff 510 eV) chose the structures. PBEsol (510 eV) and rev-vdW-DF2 (510 eV) relaxed those again wherever they give a value, with no wider search. All are on r²SCAN+rVV10's lattice. HSE06+D3(BJ) (510 eV) gives single points on r²SCAN+rVV10's structures. In the DFT code each final energy had a search for lower electronic states with collinear spins, which doesn't try every magnetic order. There is no spin–orbit, zero-point or thermal term, and no vibrations were calculated. The free atom is in each method's lowest state, which needn't be the real atom's.", "search": "The learned potentials PET-MAD-S v1.6.0 and PET-OMat-S v1.0.0 (with D3) and a third one relaxed 530 random, grown and altered starts, and any that split or came within 4.3 Å of its periodic image was dropped. r²SCAN+rVV10 at 450 eV on a 1×1 k-mesh shifted off Γ began to relax 20 of their low structures, and went on with 7, of which 3 had the full settings. A potential also chose some of the relaxations' steps, but every structure here ends on DFT's own forces (at most 0.06 eV/Å, or 0.08 in the other relaxed methods).", "definitions": "A cluster is heaped if an atom sits on top of others, or stands over 1.2 Å above one and clearly further from the slab, so an upright one counts. Any other is called flat, and can be tilted, puckered or even three-dimensional. Either may be a saddle. One under which a bond of the slab has parted counts apart, as reacted. Reactions, alloying and defects weren't searched for. But for their difference, the energies are of the lower of flat and heaped, and a positive binding is a gain.", "known_errors": "This method missed our own marks against measurements. In r²SCAN+rVV10, dimers' binding on metals had a median error of 47% (0.09 eV; always guessing the measured median gives 34%), too strong in 6 of 14, with the right sign in 10 of 11 changes over 0.1 eV. Lone atoms' binding, nearly all on metals, had a median error of 26% (0.53 eV; always guessing the measured median gives 15%), too strong in 21 of 26, with the right sign in 48 of 62 changes over 0.1 eV. Whether the flat cluster of six is the lower gave the observed wetting in 50 of 59 pairs, and wrongly said 'wets' in 9 and 'does not wet' in 0, while guessing that metals alone are wetted gets 50. No nitride, silica or passivated face was among these. A search of twice the effort from another seed, on 25 random pairs of this sort, ended over 0.1 eV lower for 8 of 129 structures and as much higher for 1 (by at most 1.2 eV, or 11% of that one's binding against free atoms). It found 6 forms that the first hadn't, and missed 3. With a denser mesh (and a metal one layer thicker) or a wider sheet, the binding per atom of 12 clusters of four against free atoms moved by at most 0.09 eV (2%). Heaped less flat moved by at most 0.11 eV (10% of its mean size), but for one case whose new search missed the lowest heap, by 2.0 eV.", "energies_eV": {"heaped less flat, for the whole cluster (positive if flat is lower)": {"r²SCAN+rVV10": 1.26, "PBEsol": 1.31, "rev-vdW-DF2": 1.34, "HSE06+D3(BJ)": 1.72}, "binding per atom, against lone adatoms": {"r²SCAN+rVV10": 0.88, "PBEsol": 1.02, "rev-vdW-DF2": 0.93, "HSE06+D3(BJ)": 0.97}, "binding of the last atom, against a lone adatom": {"r²SCAN+rVV10": 1.4, "PBEsol": 1.61, "rev-vdW-DF2": 1.55}, "binding per atom, against free atoms": {"r²SCAN+rVV10": 3.18, "PBEsol": 3.45, "rev-vdW-DF2": 3.31, "HSE06+D3(BJ)": 3.5}, "binding against two clusters, of 2 and 2 atoms": {"r²SCAN+rVV10": 0.65, "PBEsol": 0.69, "rev-vdW-DF2": 0.66, "HSE06+D3(BJ)": 0.78}}, "agreement_on_the_sign": {"heaped less flat, for the whole cluster (positive if flat is lower)": "all 4 methods agree", "binding per atom, against lone adatoms": "all 4 methods agree"}, "structures_in_r²SCAN+rVV10": {"surface_cell_ang": [[10.56, 0.0], [-4.69, 8.77]], "flat": {"shape": "a line", "raised_atoms": 0, "distances_between_neighbours_ang": [2.93, 2.93, 3.46], "each_atom's_nearest_in_the_slab_ang": ["N 2.19", "N 2.19", "N 2.22", "N 2.22"], "heights_over_the_clean_slab's_highest_atom_but_H_ang": [1.95, 1.95, 1.97, 1.97], "largest_move_of_a_slab_atom_but_H_ang": 0.33, "bader_charge_e": -0.46, "atoms'_Hirshfeld_moments_muB": [0.0, 0.0, 0.0, 0.0], "moment_of_the_cell_muB": 0.0, "highest_filled_and_lowest_empty_level_on_the_mesh_from_the_vacuum_eV": [-4.87, -3.28], "binding_within_the_cluster_lifted_off_and_frozen_eV": 4.24, "binding_of_that_frozen_cluster_to_the_slab_eV": 8.5, "distance_to_its_periodic_image_ang": 5.0, "atoms_from_its_middle_ang": ["Sb -4.11 -2.21 -0.01", "Sb 4.12 2.18 -0.01", "Sb -1.53 -0.80 0.01", "Sb 1.52 0.83 0.01"], "nearest_slab_atoms_ang": ["N 4.61 1.23 -1.92", "N -3.59 -3.15 -1.92", "N -0.88 -1.69 -1.92", "N 1.89 -0.21 -1.92", "Al -5.03 -0.43 -1.88", "Al 3.15 3.94 -1.88", "Al 0.41 2.56 -1.89", "Al -2.35 1.08 -1.89", "Al 2.97 1.09 -2.82", "Al -2.56 -1.86 -2.82", "Al 5.75 2.50 -2.78", "Al -5.28 -3.39 -2.78", "Al 0.20 -0.37 -2.79"]}, "heaped": {"shape": "three-dimensional", "raised_atoms": 2, "distances_between_neighbours_ang": [2.82, 2.82, 2.84, 2.86, 2.87], "each_atom's_nearest_in_the_slab_ang": ["N 3.96", "N 3.97", "N 2.11", "Al 2.67"], "heights_over_the_clean_slab's_highest_atom_but_H_ang": [3.7, 3.71, 1.9, 2.58], "largest_move_of_a_slab_atom_but_H_ang": 0.32, "bader_charge_e": -0.19, "atoms'_Hirshfeld_moments_muB": [0.0, 0.0, 0.0, 0.0], "moment_of_the_cell_muB": 0.0, "highest_filled_and_lowest_empty_level_on_the_mesh_from_the_vacuum_eV": [-5.31, -2.86], "binding_within_the_cluster_lifted_off_and_frozen_eV": 7.68, "binding_of_that_frozen_cluster_to_the_slab_eV": 3.79, "distance_to_its_periodic_image_ang": 6.1, "atoms_from_its_middle_ang": ["Sb -1.33 -0.54 0.72", "Sb 1.18 0.79 0.74", "Sb -0.83 1.58 -1.07", "Sb 0.98 -1.83 -0.39"], "nearest_slab_atoms_ang": ["N -0.35 0.69 -2.92", "Al 0.54 -1.00 -2.89", "Al -1.86 3.50 -3.05", "Al -2.03 0.45 -3.80", "Al 0.78 1.95 -3.80", "N 1.99 -3.71 -2.98"]}}, "states_in_HSE06+D3(BJ)": {"flat": {"moment_of_the_cell_muB": 0.0, "highest_filled_and_lowest_empty_level_on_the_mesh_from_the_vacuum_eV": [-5.09, -2.98]}, "heaped": {"moment_of_the_cell_muB": 0.0, "highest_filled_and_lowest_empty_level_on_the_mesh_from_the_vacuum_eV": [-5.58, -2.61]}, "clean slab": {"band_edges_from_the_vacuum_on_a_2x2_mesh_through_Gamma_eV": [-6.3, -2.43]}, "D3's_part_of_heaped_less_flat_which_can_jump_with_coordination_eV": 0.61}, "lone_adatom": {"binding_against_the_free_atom_eV": {"r²SCAN+rVV10": 2.31, "PBEsol": 2.43, "rev-vdW-DF2": 2.38, "HSE06+D3(BJ)": 2.54}, "in_r²SCAN+rVV10": {"each_atom's_nearest_in_the_slab_ang": ["N 2.19"], "heights_over_the_clean_slab's_highest_atom_but_H_ang": [1.95], "largest_move_of_a_slab_atom_but_H_ang": 0.3, "bader_charge_e": -0.12, "atoms'_Hirshfeld_moments_muB": [0.8], "moment_of_the_cell_muB": 1.0, "highest_filled_and_lowest_empty_level_on_the_mesh_from_the_vacuum_eV": [-5.12, -3.54]}}, "free_atom's_unpaired_electrons": {"r²SCAN+rVV10": 3.0, "PBEsol": 3.0, "rev-vdW-DF2": 3.0, "HSE06+D3(BJ)": 3.0}, "clean_slab_in_r²SCAN+rVV10": {"band_edges_from_the_vacuum_on_a_2x2_mesh_through_Gamma_eV": [-5.83, -2.68]}, "other_runs": "Those of the lone adatom, the clean slab and the other references are in this pair's record of two atoms, and each smaller cluster's in its own.", "run_times": ["relaxations with a learned potential, and not DFT, 5 runs (100 atoms): 1 to 9 s each on one shared H100.", "search for a cluster's structures on the learned potential PET-MAD-S v1.6.0 (100 atoms): 608 s on 8 vCPUs (Intel Xeon).", "search for a cluster's structures on the learned potential PET-OMat-S v1.0.0 (100 atoms): 534 s on 8 vCPUs (AMD EPYC).", "r²SCAN+rVV10 points of a first look at a cluster, in the DFT code, 10 runs (100 atoms): 70 to 148 s each on 8 vCPUs (AMD EPYC 9755, Intel Xeon).", "r²SCAN+rVV10 points of a first look at a cluster (first steps chosen on PET-MAD-S v1.6.0, corrected to them), in the DFT code, 4 runs (100 atoms): 106 to 267 s each on 8 vCPUs (AMD EPYC 9755, Intel Xeon).", "r²SCAN+rVV10 points of a first look at a cluster (first steps chosen on PET-OMat-S v1.0.0, corrected to them), in the DFT code, 6 runs (100 atoms): 80 to 250 s each on 8 vCPUs (AMD EPYC 9755, Intel Xeon).", "r²SCAN+rVV10 points that relax a cluster (first steps chosen on PET-MAD-S v1.6.0, corrected to them), in the DFT code, 4 runs (100 atoms): 55 to 163 s each on 8 vCPUs (Intel Xeon).", "r²SCAN+rVV10 points that relax a cluster, in the DFT code, 2 runs (100 atoms): 26 to 38 s each on 8 vCPUs (Intel Xeon).", "r²SCAN+rVV10 points that relax a cluster, with the search for lower states (first steps chosen on PET-MAD-S v1.6.0, corrected to them), in the DFT code, 2 runs (100 atoms): 101 to 345 s each on 16 vCPUs (AMD EPYC, Intel Xeon).", "r²SCAN+rVV10 points that relax a cluster, with the search for lower states, in the DFT code (100 atoms): 188 s on 16 vCPUs (Intel Xeon).", "PBEsol points that relax a cluster, with the search for lower states (first steps chosen on PET-MAD-S v1.6.0, corrected to them), in the DFT code (100 atoms): 71 s on 16 vCPUs (AMD EPYC).", "rev-vdW-DF2 points that relax a cluster, with the search for lower states (first steps chosen on PET-MAD-S v1.6.0, corrected to them), in the DFT code (100 atoms): 105 s on 16 vCPUs (Intel Xeon).", "HSE06+D3(BJ) single point of a cluster on its slab, with the search for lower states, in the DFT code, 2 runs (100 atoms): 357 to 736 s each on 32 vCPUs (AMD EPYC).", "r²SCAN+rVV10 single points of a cluster lifted off its slab, with the search for lower states, in the DFT code, 2 runs (4 atoms): 70 to 173 s each on 8 vCPUs (AMD EPYC 9755, Intel Xeon).", "PBEsol points that relax a cluster, with the search for lower states, in the DFT code (100 atoms): 48 s on 16 vCPUs (AMD EPYC).", "rev-vdW-DF2 points that relax a cluster, with the search for lower states, in the DFT code (100 atoms): 102 s on 16 vCPUs (Intel Xeon)."]}